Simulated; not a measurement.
{"material": "P-3m1 PtSe₂(0001) on I-42d AgGaTe₂(101)", "family": "metals on semiconductors and insulators", "design": {"substrate": "AgGaTe2", "film": "PtSe2", "fit": 1}, "method": "One abrupt interface between two stoichiometric slabs in vacuum, at 0 K, with the film strained to the substrate. Each crystal was relaxed beforehand in r²SCAN+rVV10 in VASP. The learned potential PET-MAD ranked its faces and endings, and with D3 chose the arrangement, and but for a ferromagnet set the film's thinning and inner displacements and each slab's far face, which DFT holds as they are. r²SCAN+rVV10 in our DFT code (PAW, 480 eV, dipole correction) relaxed up to 6 Å on each side of the interface, and the same atoms of each slab alone, for up to three pairs of endings. The values are those of the pair with the highest work of separation less what its two cuts cost in the potential. Band edges are those of the unstrained bulk crystals in HSE06, plus any spin–orbit shift from r²SCAN in VASP, lined up by the atoms' potentials in each slab's middle, and followed to the interface along any field there.", "check_against_measurements": {"summary": "The barriers were compared with published measurements on 249 pairs, whatever face was measured and with a pair's two barriers related by its measured gap, and were 0.45 eV off for electrons and 0.53 for holes (root mean square), with the largest misses on wide gaps. Their differences between two substrates under one metal beat predicting none, though for electrons only narrowly without the gaps of over 5 eV, but those between two metals on one substrate didn't: they were 0.44 eV off against 0.38, though 70% of those measured at 0.2 eV or more had the right sign. The works were compared with those of 62 pairs, mostly from liquid drops on ceramics or glass and then raised by 28% (the median by which the solid metals' calculated surface energies exceed their liquids' measured surface tensions), and were 0.76 J/m² too high on average, most of all on nitrides, SiC and diamond, and their differences were worse than predicting none (1.04 against 0.54 J/m²). The dipole is unchecked. Where two metals' barriers were calculated to differ by 0.65 eV or more, the measured difference was typically a third of that, so a ranking of metals is the calculation's, and may not hold in real contacts. The 25 electron barriers that were calculated at 0.6 eV or less, with 1.5 eV or more for holes, were 0.5 eV too low on average. About a fifth of the library was added after this comparison: most of its magnets, ordered alloys and semimetals, every crystal of over 24 atoms, and those with Pr, Nd or a noble gas. Eleven electron barriers with those metals, seven of them Cr's, were then 0.77 eV off, or 0.43 without Cr on BN, which was 2.2 eV too low. Three more were stopped unfinished.", "properties": {"electron barrier": {"bar": "missed, with an error in a change of substrate of 0.63 eV, against a bar of 0.40 and 1.31 for predicting no change", "least_change_taken_as_resolved": "0.65 eV"}, "hole barrier": {"bar": "missed, with an error in a change of substrate of 0.80 eV, against a bar of 0.40 and 1.71 for predicting no change", "least_change_taken_as_resolved": "0.8 eV"}}, "failed": {"a barrier's change between two metals on one substrate": "an error of 0.44 eV, against a bar of 0.40 and 0.38 for predicting no change", "work of separation": "an error in a change of 1.04 J/m², against a bar of 0.45 and 0.54 for predicting no change"}}, "known_limit": "Against measurements of liquid metals on crystals with a gap, this method's works of separation did worse than predicting no change. They are those of ideal, clean faces, and can be many times the measured ones, above all on diamond, SiC and nitrides. Where a line on other endings gives only their values, their warnings weren't printed. Such an ending may have a field, charge in its bands, next to no gap or rearranged atoms, as about half of those in a test of junctions did. Our DFT code often warns that a k-mesh, which is shifted off Γ, lacks the crystal's symmetry. For 107 bulk crystals with that warning, the HSE06 gaps were within 0.1 eV of VASP's. Its effect on the slabs is untested.", "warnings": ["Nothing tests whether the two crystals would react, or whether this interface could be grown. Other faces, endings or oxygen contents can give very different values."], "substrate": {"formula": "AgGaTe2", "space_group": "I-42d", "lattice_lengths_A": [6.32, 6.32, 12.068], "face": "(101)", "cells_in_the_ending": 1, "outer_planes_before_relaxing": "Ag, Te at 0.7 Å, Ag at 1.4 Å, Te at 2.2 Å", "hse06_gap_eV": 1.06, "spin_orbit_coupling_included": true, "bare_ionisation_energy_eV": 5.11, "bare_electron_affinity_eV": 4.05}, "film": {"formula": "PtSe2", "space_group": "P-3m1", "lattice_lengths_A": [3.73, 3.73, 5.346], "face": "(0001)", "cells_in_the_ending": 1, "outer_planes_before_relaxing": "Se, Pt at 1.3 Å, Se at 2.6 Å", "bare_work_function_eV": 4.95}, "fit": "11 cells of PtSe₂(0001) on 3 of AgGaTe₂(101), with [1-100] along [010], in 129.1 Å² and 195 atoms; the film is strained by −0.4% and −2.2% in the plane and +2.2% along its normal", "values": {"electron_barrier_eV": 0.82, "hole_barrier_eV": 0.23, "work_of_separation_J_per_m2": 0.25, "shortest_distance_across_A": 2.83, "interface_dipole_eV": 0.07}, "standard_errors": {}, "definitions": {"electron_barrier_eV": "The substrate's conduction edge less the Fermi level.", "hole_barrier_eV": "The Fermi level less the substrate's valence edge.", "work_of_separation_J_per_m2": "The energy to part the interface into two relaxed slabs, with the film still strained.", "shortest_distance_across_A": "The shortest distance between an atom of the substrate and one of the film.", "interface_dipole_eV": "How far joining raises the film's levels against the substrate's, from where a common vacuum level puts them."}, "search": ["the learned potential PET-MAD, with D3's dispersion, relaxed 32 placings of 2 pairs of endings, and has a work of separation of 0.29 J/m² for this one", "AgGaTe₂ ends, before relaxing and in one cell of its face, in Ag, Te at 0.7 Å, Ag at 1.4 Å, Te at 2.2 Å", "PtSe₂ ends, before relaxing and in one cell of its face, in Se, Pt at 1.3 Å, Se at 2.6 Å"], "other_endings": ["in the same DFT with AgGaTe₂ ending in Te, Ga at 0.6 Å, Te at 1.3 Å, Ga at 2.0 Å, which ranks 0.03 J/m² behind: electron barrier 0.55 eV, hole barrier 0.51 eV, dipole +0.24 eV and work of separation 0.22 J/m²"], "bonding": "shortest distance across 2.83 Å (Se–Ag, the film's atom first); contacts within 1.17 times their covalent radii and 0.7 Å of both atoms' shortest: Se–Ag 2.3 per nm² at 2.83–3.03 Å", "structure": {"cell_A": [[6.32, 0.0, 0.0], [-3.16, 20.434, 0.0], [0.0, 0.0, 50.4]], "symbols": "Te Ga Te Ga Te Ag Te Ag Te Ga Te Ga Te Ag Te Ag Te Ga Te Ga Te Ag Te Ag Te Ga Te Ga Te Ag Te Ag Te Ga Te Ga Te Ag Te Ag Te Ga Te Ga Te Ag Te Ag Te Ga Te Ga Te Ag Te Ag Te Ga Te Ga Te Ag Te Ag Te Ga Te Ga Te Ag Te Ag Te Ga Te Ga Te Ag Te Ag Te Ga Te Ga Te Ag Te Ag Te Ga Te Ga Te Ag Te Ag Se Pt Se Se Pt Se Se Pt Se Se Pt Se Se Pt Se Se Pt Se Se Pt Se Se Pt Se Se Pt Se Se Pt Se Se Pt Se Se Pt Se Se Pt Se Se Pt Se Se Pt Se Se Pt Se Se Pt Se Se Pt Se Se Pt Se Se Pt Se Se Pt Se Se Pt Se Se Pt Se Se Pt Se Se Pt Se Se Pt Se Se Pt Se Se Pt Se Se Pt Se Se Pt Se Se Pt Se Se Pt Se Se Pt Se", "substrate_atoms": 96, "positions_from_the_learned_potential_A": [[1.66, 14.89, 6.58], [2.77, 16.83, 7.79], [1.59, 19.11, 7.52], [-0.03, 14.22, 8.44], [-1.46, 16.36, 9.21], [0.14, 18.58, 9.82], [1.43, 13.68, 10.58], [3.13, 15.75, 11.29], [1.58, 17.9, 12.1], [3.16, 19.92, 12.7], [-1.47, 15.17, 13.4], [-0.0, 17.24, 14.1], [-1.58, 19.26, 14.7], [3.16, 14.57, 15.5], [1.47, 16.64, 16.2], [3.16, 18.71, 16.9], [-1.58, 14.02, 17.7], [-0.0, 16.04, 18.3], [-1.47, 18.11, 19.0], [-0.0, 20.17, 19.7], [1.58, 15.38, 20.3], [3.16, 17.5, 21.1], [1.47, 19.57, 21.8], [-0.0, 14.83, 22.5], [-1.54, 16.99, 23.27], [0.04, 18.97, 23.95], [1.77, 14.27, 24.52], [3.25, 16.33, 25.29], [1.68, 18.39, 25.95], [-0.16, 14.13, 26.36], [-2.13, 15.51, 27.52], [0.03, 17.08, 27.62], [1.66, 1.26, 6.58], [2.77, 3.21, 7.79], [1.59, 5.49, 7.52], [-0.03, 0.6, 8.44], [4.86, 2.74, 9.21], [0.14, 4.96, 9.82], [1.43, 0.06, 10.58], [3.13, 2.13, 11.29], [1.58, 4.28, 12.1], [3.16, 6.29, 12.7], [4.85, 1.55, 13.4], [-0.0, 3.62, 14.1], [4.74, 5.64, 14.7], [3.16, 0.95, 15.5], [1.47, 3.02, 16.2], [3.16, 5.09, 16.9], [4.74, 0.4, 17.7], [-0.0, 2.41, 18.3], [4.85, 4.48, 19.0], [-0.0, 6.55, 19.7], [1.58, 1.76, 20.3], [3.16, 3.88, 21.1], [1.47, 5.95, 21.8], [-0.0, 1.21, 22.5], [4.76, 3.35, 23.29], [0.03, 5.34, 23.94], [1.71, 0.63, 24.58], [3.2, 2.71, 25.29], [1.68, 4.79, 25.93], [6.0, 0.53, 26.4], [4.07, 2.0, 27.6], [0.02, 3.37, 27.49], [4.82, 8.07, 6.58], [-0.39, 10.02, 7.79], [-1.57, 12.3, 7.52], [3.13, 7.41, 8.44], [1.7, 9.55, 9.21], [3.3, 11.77, 9.82], [4.59, 6.87, 10.58], [-0.03, 8.94, 11.29], [-1.58, 11.09, 12.1], [-0.0, 13.1, 12.7], [1.69, 8.36, 13.4], [3.16, 10.43, 14.1], [1.58, 12.45, 14.7], [-0.0, 7.76, 15.5], [4.63, 9.83, 16.2], [-0.0, 11.9, 16.9], [1.58, 7.21, 17.7], [3.16, 9.22, 18.3], [1.69, 11.29, 19.0], [3.16, 13.36, 19.7], [4.74, 8.57, 20.3], [-0.0, 10.69, 21.1], [-1.69, 12.76, 21.8], [3.16, 8.02, 22.5], [1.6, 10.17, 23.3], [3.21, 12.14, 23.94], [4.92, 7.46, 24.54], [0.07, 9.52, 25.34], [-1.47, 11.6, 25.96], [2.94, 7.34, 26.36], [1.02, 8.72, 27.59], [3.04, 10.48, 27.62], [0.82, 0.62, 43.82], [-1.3, 19.19, 42.49], [2.9, 19.19, 41.17], [0.76, 0.62, 38.43], [-1.35, 19.2, 37.1], [2.85, 19.2, 35.77], [0.72, 0.63, 33.02], [-1.42, 19.19, 31.72], [2.78, 19.17, 30.37], [0.82, 4.33, 43.82], [1.86, 2.47, 42.49], [-0.26, 2.47, 41.17], [0.76, 4.34, 38.43], [1.8, 2.48, 37.1], [-0.31, 2.48, 35.77], [0.72, 4.34, 33.01], [1.78, 2.48, 31.71], [-0.3, 2.5, 30.37], [3.98, 2.47, 43.82], [5.02, 0.62, 42.49], [2.9, 0.62, 41.17], [3.92, 2.48, 38.43], [4.96, 0.62, 37.1], [2.85, 0.62, 35.77], [3.91, 2.48, 33.01], [4.92, 0.62, 31.68], [2.78, 0.59, 30.39], [0.82, 8.05, 43.82], [1.86, 6.19, 42.49], [-0.26, 6.19, 41.17], [0.76, 8.05, 38.43], [1.8, 6.2, 37.1], [-0.31, 6.19, 35.77], [0.72, 8.04, 33.02], [1.76, 6.19, 31.68], [-0.36, 6.2, 30.33], [3.98, 6.19, 43.82], [5.02, 4.33, 42.49], [2.9, 4.33, 41.17], [3.92, 6.2, 38.43], [4.96, 4.34, 37.1], [2.85, 4.34, 35.77], [3.88, 6.17, 33.0], [4.93, 4.34, 31.67], [2.8, 4.34, 30.34], [0.82, 11.76, 43.82], [1.86, 9.9, 42.49], [-0.26, 9.9, 41.17], [0.76, 11.77, 38.43], [1.8, 9.91, 37.1], [-0.31, 9.91, 35.77], [0.67, 11.74, 33.02], [1.73, 9.9, 31.69], [-0.41, 9.93, 30.37], [3.98, 9.9, 43.82], [5.02, 8.05, 42.49], [2.9, 8.05, 41.17], [3.92, 9.91, 38.43], [4.96, 8.05, 37.1], [2.85, 8.05, 35.77], [3.85, 9.89, 33.02], [4.92, 8.05, 31.7], [2.82, 8.05, 30.37], [0.82, 15.48, 43.82], [1.86, 13.62, 42.49], [-0.26, 13.62, 41.17], [0.76, 15.48, 38.43], [1.8, 13.63, 37.1], [-0.31, 13.62, 35.77], [0.67, 15.46, 33.03], [1.7, 13.61, 31.7], [-0.41, 13.61, 30.35], [3.98, 13.62, 43.82], [-1.3, 11.76, 42.49], [2.9, 11.76, 41.17], [3.92, 13.63, 38.43], [-1.35, 11.77, 37.1], [2.85, 11.77, 35.77], [3.82, 13.63, 33.02], [-1.45, 11.76, 31.7], [2.76, 11.74, 30.33], [0.82, 19.19, 43.82], [1.86, 17.33, 42.49], [-0.26, 17.33, 41.17], [0.76, 19.2, 38.43], [1.8, 17.34, 37.1], [-0.31, 17.34, 35.77], [0.7, 19.23, 33.04], [1.73, 17.34, 31.75], [-0.36, 17.34, 30.39], [-2.34, 17.33, 43.82], [-1.3, 15.48, 42.49], [2.9, 15.48, 41.17], [-2.4, 17.34, 38.43], [-1.35, 15.48, 37.1], [2.85, 15.48, 35.77], [-2.46, 17.32, 33.05], [-1.44, 15.47, 31.69], [2.71, 15.48, 30.42]], "relaxed_positions_A": [[1.66, 14.89, 6.58], [2.77, 16.83, 7.79], [1.59, 19.11, 7.52], [-0.03, 14.22, 8.44], [-1.46, 16.36, 9.21], [0.14, 18.58, 9.82], [1.43, 13.68, 10.58], [3.13, 15.75, 11.29], [1.58, 17.9, 12.1], [3.16, 19.92, 12.7], [-1.47, 15.17, 13.4], [0.0, 17.24, 14.1], [-1.58, 19.26, 14.7], [3.16, 14.57, 15.5], [1.47, 16.64, 16.2], [3.16, 18.71, 16.9], [-1.58, 14.02, 17.7], [0.0, 16.04, 18.3], [-1.47, 18.11, 19.0], [0.0, 20.17, 19.7], [1.58, 15.38, 20.3], [3.16, 17.5, 21.1], [1.47, 19.57, 21.8], [0.0, 14.83, 22.5], [-1.53, 16.99, 23.27], [0.04, 18.98, 23.95], [1.77, 14.27, 24.52], [3.26, 16.33, 25.27], [1.68, 18.38, 25.93], [-0.18, 14.08, 26.33], [-2.12, 15.51, 27.51], [0.02, 17.1, 27.59], [1.66, 1.26, 6.58], [2.77, 3.21, 7.79], [1.59, 5.49, 7.52], [-0.03, 0.6, 8.44], [4.86, 2.74, 9.21], [0.14, 4.96, 9.82], [1.43, 0.06, 10.58], [3.13, 2.13, 11.29], [1.58, 4.28, 12.1], [3.16, 6.29, 12.7], [4.85, 1.55, 13.4], [0.0, 3.62, 14.1], [4.74, 5.64, 14.7], [3.16, 0.95, 15.5], [1.47, 3.02, 16.2], [3.16, 5.09, 16.9], [4.74, 0.4, 17.7], [0.0, 2.41, 18.3], [4.85, 4.48, 19.0], [0.0, 6.55, 19.7], [1.58, 1.76, 20.3], [3.16, 3.88, 21.1], [1.47, 5.95, 21.8], [0.0, 1.21, 22.5], [4.77, 3.35, 23.28], [0.03, 5.35, 23.93], [1.7, 0.63, 24.58], [3.19, 2.7, 25.26], [1.67, 4.76, 25.92], [6.01, 0.51, 26.41], [4.06, 2.0, 27.58], [0.02, 3.36, 27.48], [4.82, 8.07, 6.58], [-0.39, 10.02, 7.79], [-1.57, 12.3, 7.52], [3.13, 7.41, 8.44], [1.7, 9.55, 9.21], [3.3, 11.77, 9.82], [4.59, 6.87, 10.58], [-0.03, 8.94, 11.29], [-1.58, 11.09, 12.1], [0.0, 13.1, 12.7], [1.69, 8.36, 13.4], [3.16, 10.43, 14.1], [1.58, 12.45, 14.7], [0.0, 7.76, 15.5], [4.63, 9.83, 16.2], [0.0, 11.9, 16.9], [1.58, 7.21, 17.7], [3.16, 9.22, 18.3], [1.69, 11.29, 19.0], [3.16, 13.36, 19.7], [4.74, 8.57, 20.3], [0.0, 10.69, 21.1], [-1.69, 12.76, 21.8], [3.16, 8.02, 22.5], [1.61, 10.17, 23.3], [3.21, 12.15, 23.94], [4.91, 7.46, 24.54], [0.07, 9.51, 25.33], [-1.49, 11.58, 25.95], [2.94, 7.28, 26.35], [1.06, 8.74, 27.57], [3.04, 10.54, 27.68], [0.83, 0.61, 43.86], [-1.29, 19.19, 42.53], [2.91, 19.19, 41.21], [0.77, 0.62, 38.47], [-1.34, 19.19, 37.14], [2.86, 19.19, 35.81], [0.71, 0.63, 33.03], [-1.42, 19.2, 31.74], [2.79, 19.17, 30.38], [0.83, 4.33, 43.86], [1.87, 2.47, 42.53], [-0.25, 2.47, 41.21], [0.77, 4.33, 38.47], [1.81, 2.47, 37.14], [-0.3, 2.47, 35.81], [0.72, 4.34, 33.01], [1.78, 2.48, 31.72], [-0.29, 2.49, 30.36], [3.99, 2.47, 43.86], [5.03, 0.61, 42.53], [2.91, 0.61, 41.21], [3.93, 2.48, 38.47], [4.97, 0.62, 37.14], [2.86, 0.62, 35.81], [3.92, 2.48, 33.02], [4.93, 0.62, 31.69], [2.78, 0.58, 30.39], [0.83, 8.04, 43.86], [1.87, 6.18, 42.53], [-0.25, 6.18, 41.21], [0.77, 8.05, 38.47], [1.81, 6.19, 37.14], [-0.3, 6.19, 35.81], [0.73, 8.04, 33.01], [1.77, 6.18, 31.68], [-0.35, 6.19, 30.33], [3.99, 6.18, 43.86], [5.03, 4.33, 42.53], [2.91, 4.33, 41.21], [3.93, 6.19, 38.47], [4.97, 4.33, 37.14], [2.86, 4.33, 35.81], [3.88, 6.17, 33.0], [4.94, 4.34, 31.67], [2.8, 4.33, 30.34], [0.83, 11.76, 43.86], [1.87, 9.9, 42.53], [-0.25, 9.9, 41.21], [0.77, 11.76, 38.47], [1.81, 9.91, 37.14], [-0.3, 9.9, 35.81], [0.68, 11.73, 33.02], [1.74, 9.89, 31.68], [-0.41, 9.93, 30.37], [3.99, 9.9, 43.86], [5.03, 8.04, 42.53], [2.91, 8.04, 41.21], [3.93, 9.91, 38.47], [4.97, 8.05, 37.14], [2.86, 8.05, 35.81], [3.85, 9.89, 33.01], [4.92, 8.04, 31.7], [2.83, 8.04, 30.36], [0.83, 15.47, 43.86], [1.87, 13.61, 42.53], [-0.25, 13.61, 41.21], [0.77, 15.48, 38.47], [1.81, 13.62, 37.14], [-0.3, 13.62, 35.81], [0.67, 15.46, 33.03], [1.71, 13.61, 31.72], [-0.39, 13.61, 30.36], [3.99, 13.61, 43.86], [-1.29, 11.76, 42.53], [2.91, 11.76, 41.21], [3.93, 13.62, 38.47], [-1.34, 11.76, 37.14], [2.86, 11.76, 35.81], [3.84, 13.64, 33.03], [-1.44, 11.76, 31.72], [2.78, 11.75, 30.33], [0.83, 19.19, 43.86], [1.87, 17.33, 42.53], [-0.25, 17.33, 41.21], [0.77, 19.19, 38.47], [1.81, 17.34, 37.14], [-0.3, 17.33, 35.81], [0.7, 19.24, 33.05], [1.74, 17.34, 31.77], [-0.35, 17.35, 30.39], [-2.33, 17.33, 43.86], [-1.29, 15.47, 42.53], [2.91, 15.47, 41.21], [-2.39, 17.34, 38.47], [-1.34, 15.48, 37.14], [2.86, 15.48, 35.81], [-2.45, 17.31, 33.06], [-1.44, 15.47, 31.69], [2.72, 15.49, 30.43]], "largest_force_eV_per_A": 0.043}, "run_times": ["structure search with the learned potential PET-MAD and D3 (195 atoms): 216 s on 16 vCPUs (Intel Xeon).", "r²SCAN+rVV10 potentials and edges of a bulk crystal in our DFT code (8 atoms): 8 s on 16 vCPUs (AMD EPYC).", "HSE06 band edges of a bulk crystal in our DFT code (8 atoms): 13 s on 16 vCPUs (AMD EPYC).", "r²SCAN+rVV10 relaxation of a slab in our DFT code, 5 runs (96 to 195 atoms): 105 to 900 s each on 16 vCPUs (AMD EPYC).", "r²SCAN+rVV10 single point of a slab in our DFT code, 2 runs (195 atoms): 273 to 301 s each on 60 vCPUs (AMD EPYC).", "r²SCAN+rVV10 single point of a slab in our DFT code, 3 runs (96 to 99 atoms): 145 to 210 s each on 16 vCPUs (AMD EPYC, Intel Xeon)."]}